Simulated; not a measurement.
{"property": "nucleation of a metal on a surface: a small cluster, flat against heaped", "metal": "Au", "atoms": 5, "substrate": "monolayer 1T-HfS₂", "series": ["Au clusters on monolayer 1T-HfS₂, by the number of atoms", "Clusters of 5 atoms on monolayer 1T-HfS₂, by the metal", "Clusters of 5 Au atoms, by the substrate"], "slab": "It's one free-standing layer. Its cell has 48 atoms.", "method": "Plane-wave PAW DFT, with a dipole correction, a 2×2 k-mesh and 0.03 eV of Gaussian smearing, from which the energies are extrapolated to none. r²SCAN+rVV10 (cutoff 450 eV) chose the structures. PBEsol (420 eV) and rev-vdW-DF2 (420 eV) relaxed those again wherever they give a value, with no wider search. Each of these has its own lattice constant. In the DFT code each final energy had a search for lower electronic states with collinear spins, which doesn't try every magnetic order. There is no spin–orbit, zero-point or thermal term, and no vibrations were calculated. The free atom is in each method's lowest state, which needn't be the real atom's.", "search": "The learned potentials PET-MAD-S v1.6.0 and PET-OMat-S v1.0.0 (with D3) and a third one relaxed 486 random, grown and altered starts, and any that split or came within 4.3 Å of its periodic image was dropped. r²SCAN+rVV10 at 450 eV on a 1×1 k-mesh shifted off Γ began to relax 14 of their low structures, and went on with 3, of which 2 had the full settings. A potential also chose some of the relaxations' steps, but every structure here ends on DFT's own forces (at most 0.06 eV/Å, or 0.08 in the other relaxed methods).", "definitions": "A cluster is heaped if an atom sits on top of others, or stands over 1.2 Å above one and clearly further from the slab, so an upright one counts. Any other is called flat, and can be tilted, puckered or even three-dimensional. Either may be a saddle. One under which a bond of the slab has parted counts apart, as reacted. Reactions, alloying and defects weren't searched for. But for their difference, the energies are of the lower of flat and heaped, and a positive binding is a gain.", "known_errors": "This method missed our own marks against measurements. In r²SCAN+rVV10, dimers' binding on metals had a median error of 47% (0.09 eV; always guessing the measured median gives 34%), too strong in 6 of 14, with the right sign in 10 of 11 changes over 0.1 eV. Lone atoms' binding, nearly all on metals, had a median error of 26% (0.53 eV; always guessing the measured median gives 15%), too strong in 21 of 26, with the right sign in 48 of 62 changes over 0.1 eV. Whether the flat cluster of six is the lower gave the observed wetting in 50 of 59 pairs, and wrongly said 'wets' in 9 and 'does not wet' in 0, while guessing that metals alone are wetted gets 50. No nitride, silica or passivated face was among these. A search of twice the effort from another seed, on 25 random pairs of this sort, ended over 0.1 eV lower for 8 of 129 structures and as much higher for 1 (by at most 1.2 eV, or 11% of that one's binding against free atoms). It found 6 forms that the first hadn't, and missed 3. With a denser mesh (and a metal one layer thicker) or a wider sheet, the binding per atom of 12 clusters of four against free atoms moved by at most 0.09 eV (2%). Heaped less flat moved by at most 0.11 eV (10% of its mean size), but for one case whose new search missed the lowest heap, by 2.0 eV.", "doubts": ["Some of these results are doubtful; see the notes after them."], "note": "Its flat form's atoms differ in height by 1.1 Å, so that form isn't a level layer.", "energies_eV": {"heaped less flat, for the whole cluster (positive if flat is lower)": {"r²SCAN+rVV10": -0.56, "PBEsol": -0.56, "rev-vdW-DF2": -0.58}, "binding per atom, against lone adatoms": {"r²SCAN+rVV10": 1.21, "PBEsol": 0.73, "rev-vdW-DF2": 1.08}, "binding of the last atom, against a lone adatom": {"r²SCAN+rVV10": 1.71, "PBEsol": 1.32, "rev-vdW-DF2": 1.53}, "energy per atom over the bulk metal": {"r²SCAN+rVV10": 1.37, "PBEsol": 1.21, "rev-vdW-DF2": 1.13}, "binding per atom, against free atoms": {"r²SCAN+rVV10": 2.45, "PBEsol": 2.52, "rev-vdW-DF2": 2.24}, "binding against two clusters, of 3 and 2 atoms": {"r²SCAN+rVV10": 1.6, "PBEsol": 1.55, "rev-vdW-DF2": 1.35}}, "agreement_on_the_sign": {"heaped less flat, for the whole cluster (positive if flat is lower)": "all 3 methods agree", "binding per atom, against lone adatoms": "all 3 methods agree"}, "structures_in_r²SCAN+rVV10": {"surface_cell_ang": [[14.53, 0.0], [7.27, 12.59]], "flat": {"shape": "three-dimensional", "raised_atoms": 0, "distances_between_neighbours_ang": [2.63, 2.63, 2.65, 2.65, 2.7, 2.71, 2.79], "each_atom's_nearest_in_the_slab_ang": ["S 2.53", "S 3.31", "S 2.35", "S 2.35", "S 2.50"], "heights_over_the_clean_slab's_highest_atom_but_H_ang": [2.29, 3.18, 2.11, 2.12, 2.26], "largest_move_of_a_slab_atom_but_H_ang": 0.13, "bader_charge_e": 0.28, "atoms'_Hirshfeld_moments_muB": [0.0, 0.0, 0.0, 0.0, 0.0], "moment_of_the_cell_muB": 0.0, "work_function_eV": 5.0, "binding_within_the_cluster_lifted_off_and_frozen_eV": 9.11, "binding_of_that_frozen_cluster_to_the_slab_eV": 2.59, "distance_to_its_periodic_image_ang": 9.6, "atoms_from_its_middle_ang": ["Au -0.34 2.65 -0.10", "Au 0.60 0.34 0.79", "Au -1.88 0.53 -0.28", "Au -0.50 -1.89 -0.28", "Au 2.12 -1.63 -0.14"], "nearest_slab_atoms_ang": ["S -2.85 0.42 -2.42", "S -1.06 -2.69 -2.42", "S 2.63 -2.66 -2.36", "S -0.97 3.58 -2.37", "S 0.80 0.46 -2.52"]}, "heaped": {"shape": "planar", "raised_atoms": 2, "distances_between_neighbours_ang": [2.61, 2.61, 2.64, 2.64, 2.71, 2.72, 2.8], "each_atom's_nearest_in_the_slab_ang": ["S 4.76", "S 2.35", "S 2.31", "S 4.76", "S 2.35"], "heights_over_the_clean_slab's_highest_atom_but_H_ang": [4.41, 2.16, 2.17, 4.41, 2.16], "largest_move_of_a_slab_atom_but_H_ang": 0.15, "bader_charge_e": 0.25, "atoms'_Hirshfeld_moments_muB": [0.0, 0.0, 0.0, 0.0, 0.0], "moment_of_the_cell_muB": 0.0, "work_function_eV": 4.76, "binding_within_the_cluster_lifted_off_and_frozen_eV": 9.24, "binding_of_that_frozen_cluster_to_the_slab_eV": 3.02, "distance_to_its_periodic_image_ang": 9.1, "atoms_from_its_middle_ang": ["Au 0.63 1.25 1.35", "Au 1.40 2.33 -0.90", "Au 0.05 -0.03 -0.89", "Au -0.77 -1.18 1.35", "Au -1.32 -2.37 -0.90"], "nearest_slab_atoms_ang": ["S 0.15 -0.09 -3.20", "S 1.95 3.05 -3.07", "S -1.66 -3.21 -3.07"]}}, "lone_adatom": {"binding_against_the_free_atom_eV": {"r²SCAN+rVV10": 1.24, "PBEsol": 1.79, "rev-vdW-DF2": 1.16}, "in_r²SCAN+rVV10": {"each_atom's_nearest_in_the_slab_ang": ["S 2.39, S 2.39, S 2.39"], "heights_over_the_clean_slab's_highest_atom_but_H_ang": [0.76], "largest_move_of_a_slab_atom_but_H_ang": 0.24, "bader_charge_e": 0.11, "atoms'_Hirshfeld_moments_muB": [0.0], "moment_of_the_cell_muB": 0.0, "work_function_eV": 4.86}}, "free_atom's_unpaired_electrons": {"r²SCAN+rVV10": 1.0, "PBEsol": 1.0, "rev-vdW-DF2": 1.0, "HSE06+D3(BJ)": 1.0}, "bulk_metal_cohesive_energy_eV": {"r²SCAN+rVV10": 3.82, "PBEsol": 3.73, "rev-vdW-DF2": 3.37}, "clean_slab_in_r²SCAN+rVV10": {"band_edges_from_the_vacuum_on_a_3x3_mesh_through_Gamma_eV": [-6.71, -5.08]}, "other_runs": "Those of the lone adatom, the clean slab and the other references are in this pair's record of two atoms, and each smaller cluster's in its own.", "notes_on_the_results": {"doubts": ["With 1 Au a reacted structure lies lower in r²SCAN+rVV10, so the intact ones that the energies use are only metastable.", "The program questioned the state or energy of the lone adatom in HSE06+D3(BJ) (excitonic_instability)."]}, "run_times": ["relaxations with a learned potential, and not DFT, 4 runs (53 atoms): 2 to 5 s each on one shared H100.", "search for a cluster's structures on the learned potential PET-MAD-S v1.6.0 (53 atoms): 211 s on 8 vCPUs (AMD EPYC).", "search for a cluster's structures on the learned potential PET-OMat-S v1.0.0 (53 atoms): 253 s on 8 vCPUs (AMD EPYC).", "r²SCAN+rVV10 points of a first look at a cluster (first steps chosen on PET-MAD-S v1.6.0, corrected to them), in the DFT code, 5 runs (53 atoms): 127 to 300 s each on 8 vCPUs (AMD EPYC, AMD EPYC 9755, Intel Xeon).", "r²SCAN+rVV10 points of a first look at a cluster (first steps chosen on PET-OMat-S v1.0.0, corrected to them), in the DFT code, 3 runs (53 atoms): 277 to 398 s each on 8 vCPUs (AMD EPYC 9755, Intel Xeon).", "r²SCAN+rVV10 points of a first look at a cluster, in the DFT code, 6 runs (53 atoms): 99 to 247 s each on 8 vCPUs (AMD EPYC, AMD EPYC 9755, Intel Xeon).", "r²SCAN+rVV10 points that relax a cluster, in the DFT code (53 atoms): 124 s on 8 vCPUs (AMD EPYC 9755).", "r²SCAN+rVV10 points that relax a cluster, with the search for lower states (first steps chosen on PET-OMat-S v1.0.0, corrected to them), in the DFT code (53 atoms): 978 s on 16 vCPUs (AMD EPYC 9755).", "r²SCAN+rVV10 points that relax a cluster, with the search for lower states (first steps chosen on PET-MAD-S v1.6.0, corrected to them), in the DFT code (53 atoms): 566 s on 16 vCPUs (AMD EPYC).", "PBEsol points that relax a cluster, with the search for lower states (first steps chosen on PET-OMat-S v1.0.0, corrected to them), in the DFT code (53 atoms): 357 s on 16 vCPUs (Intel Xeon).", "rev-vdW-DF2 points that relax a cluster, with the search for lower states (first steps chosen on PET-OMat-S v1.0.0, corrected to them), in the DFT code (53 atoms): 243 s on 16 vCPUs (Intel Xeon 6975P-C).", "r²SCAN+rVV10 single points of a cluster lifted off its slab, with the search for lower states, in the DFT code, 2 runs (5 atoms): 71 to 146 s each on 8 vCPUs (AMD EPYC, AMD EPYC 9755).", "PBEsol points that relax a cluster, with the search for lower states (first steps chosen on PET-MAD-S v1.6.0, corrected to them), in the DFT code (53 atoms): 557 s on 16 vCPUs (Intel Xeon).", "rev-vdW-DF2 points that relax a cluster, with the search for lower states (first steps chosen on PET-MAD-S v1.6.0, corrected to them), in the DFT code (53 atoms): 283 s on 16 vCPUs (Intel Xeon)."]}